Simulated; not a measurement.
{"formula": "Zn3MnCr8Te16", "space_group": "R3m", "property": "magnetic ground state among collinear orders", "method": {"name": "r²SCAN+rVV10", "program": "dft", "known_error": "On metals of V to Ni other than oxides and halides in our tests, it told rightly whether a magnet has a net moment or is an antiferromagnet in 82 of 96, made strong magnets' net moments 14% too large on average, and gave moments to 13 of 22 that have no magnetic order. Its competing phases and elements may have used any of our builds. Put on one zero, their energies agreed within 0.13 meV per atom in nine of ten, but about one magnetic run in fifty ended in another state."}, "notes": ["The moments are spins alone, and a site's is that within a sphere whose radius is about 0.4 of its atom's shortest bond.", "A label such as Cr1 counts that element's sites, in the structure's order.", "The values with spin–orbit coupling rest on a further run, with no atom moved and the spins started along c. All the others leave it out.", "The polarisation is averaged over about 0.1 eV.", "Moments that are too large can reverse the polarisation's sign, as they do in iron.", "In our tests, without rVV10, r²SCAN made most magnetic metals' net moments too large, a few by over half. A weak moment can be several times too large, and even a large one may not be real."], "caution": "Some of these results are doubtful; see the notes after them.", "values": {"magnetic_order": "ferromagnetic", "kind_of_order_is_decided_in_this_method": false, "net_moment_μB_per_formula_unit": 29.0, "magnetisation_T": 0.46, "site_moments_μB": {"Mn": 4.23, "Cr1": 3.19, "Cr2": 3.12, "Cr3": 3.14, "Cr4": 3.16, "Te1": -0.12, "Te2": -0.11, "Te3": -0.12, "Te4": -0.12, "Te5": -0.12, "Te6": -0.12, "Te7": -0.12, "Te8": -0.11}, "spin_polarisation_at_fermi_level_percent": 92, "with_spin_orbit": {"sizes_of_spin_moments_μB": {"Mn": 4.23, "Cr": 3.16}, "net_spin_moment_μB_per_formula_unit": 29.01}, "without_it_on_the_same_k_points": {"sizes_of_spin_moments_μB": {"Mn": 4.23, "Cr": 3.15}, "net_spin_moment_μB_per_formula_unit": 28.97}, "list_of_orders": [{"order": "parallel spins", "energy_meV_per_magnetic_atom": 0}, {"order": "spins opposed in none of the Cr2–Cr3 pairs at 4.01 Å, all of the Cr2–Cr4 pairs at 4.01 Å, none of the Cr1–Cr3 pairs at 4.03 Å and none of the Cr1–Cr4 pairs at 4.04 Å", "energy_meV_per_magnetic_atom": 3.9}, {"order": "spins opposed in all of the Cr2–Cr3 pairs at 4.01 Å, none of the Cr2–Cr4 pairs at 4.01 Å, none of the Cr1–Cr3 pairs at 4.03 Å and none of the Cr1–Cr4 pairs at 4.04 Å", "energy_meV_per_magnetic_atom": 5.2}, {"order": "Cr opposed to Mn", "energy_meV_per_magnetic_atom": 20}]}, "structure": {"cell": {"a": 8.042, "c": 39.405}, "sites": [["Zn", "3a", 0, 0, 0], ["Zn", "3a", 0, 0, 0.1249], ["Zn", "3a", 0, 0, 0.5001], ["Mn", "3a", 0, 0, 0.6252], ["Cr", "3a", 0, 0, 0.3126], ["Cr", "3a", 0, 0, 0.8125], ["Cr", "9b", 0.1663, 0.8337, 0.3963], ["Cr", "9b", 0.1668, 0.8332, 0.8954], ["Te", "3a", 0, 0, 0.1919], ["Te", "3a", 0, 0, 0.4332], ["Te", "3a", 0, 0, 0.6929], ["Te", "3a", 0, 0, 0.9327], ["Te", "9b", 0.1532, 0.8468, 0.269], ["Te", "9b", 0.1544, 0.8456, 0.7695], ["Te", "9b", 0.1789, 0.8211, 0.0226], ["Te", "9b", 0.1789, 0.8211, 0.5222]], "relaxed_in": "r²SCAN+rVV10", "starting_structure": "a guess, made by putting other elements into another crystal's structure, and relaxing or resizing it with learned potentials"}, "ground_state": {"method": "r²SCAN+rVV10", "program": "dft", "energy_above_hull_meV_per_atom": 0}, "notes_on_the_results": {"notes": ["By their coarse meshes of k-points, the list's energies can be several meV off.", "The magnetic order is undecided, since the lowest states are too close to rank with confidence. One of them has opposed spins and no net moment, and the values are for another.", "This is the lowest state found from 37 collinear starts. The list's distances and energies, per Mn or Cr atom, are from rougher runs with fewer k-points, on the structure relaxed from parallel spins. With the two compared states relaxed and with the full k-points, the best other state lies 3.4 meV per Mn or Cr atom higher. The gap depends on the order: in r²SCAN+rVV10 and on the same k-points, another state, with opposed spins and no net moment, has a gap of 0.33 eV. The list leaves out further states, from +9.3 up.", "The Mn ions lie on a symmetry axis and, by a rough count from the net moment, may have their d level partly filled, and no run started from a Jahn–Teller distortion that alternates from ion to ion. So r²SCAN+rVV10 could have missed a gap that needs such a distortion, or an order of the orbitals or charges.", "It isn't a half-metal: the majority spin has a gap of 0.10 eV, but the bands that touch have opposite spins.", "The ground state's bands, in r²SCAN+rVV10, touch or overlap only slightly, and that functional can close a real gap.", "Spin–orbit coupling takes the ground state's density of states at the Fermi level from 0.03 to 0.12 per eV per atom."]}}